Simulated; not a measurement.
{"formula": "NiV2S5", "space_group": "Cmcm", "property": "plasma frequency and Fermi velocity", "method": {"name": "r²SCAN+rVV10", "program": "The DFT code and BoltzTraP2 26.3.1", "known_error": "In our tests on 28 metals, its plasma frequencies missed the measured ones by 13% in the median and were mostly too high, most of all in the magnets Fe and FeSn, at 1.7 and 2.6 times the measured."}, "notes": ["BoltzTraP2 interpolated the bands from 2395 irreducible k-points. The sums over the Fermi surface are at 300 K, without spin–orbit coupling. The plasma frequency is Drude's, unscreened. All electrons are taken to have one mean free path λ, which isn't calculated. Correlations that make electrons heavier are left out.", "These are the figures of the magnetic order that is given, and can change much with that order."], "caution": "Some of these results are doubtful; see the notes after them.", "structure": {"cell": {"a": 3.205, "b": 12.028, "c": 14.551}, "sites": [["Ni", "4c", 0, 0.191, 0.25], ["V", "8f", 0, 0.2811, 0.607], ["S", "4c", 0, 0.8137, 0.25], ["S", "8f", 0, 0.0824, 0.1327], ["S", "8f", 0, 0.3467, 0.0498]], "relaxed_in": "r²SCAN+rVV10", "starting_structure": "a guess, made by putting other elements into another crystal's structure, and relaxing or resizing it with learned potentials"}, "values": {"plasma_frequency_eV": 0.53, "rms_fermi_velocity_1e5_m_per_s": 1.35, "resistivity_times_mean_free_path_1e-16_ohm_m2": 272, "lowest_plasma_frequency_eV": 0.21, "highest_plasma_frequency_eV": 0.74, "resistivity_times_mean_free_path_along_best_axis_1e-16_ohm_m2": 146, "resistivity_times_mean_free_path_along_worst_axis_1e-16_ohm_m2": null}, "ground_state": {"method": "r²SCAN+rVV10", "program": "dft", "energy_above_hull_meV_per_atom": 103, "magnetic_order": "antiferromagnetic"}, "notes_on_the_results": {"notes": ["The plasma frequency is 0.74 eV along a, 0.48 along c and 0.21 along b, with a root mean square of 0.53. On their own k-mesh, these sums have 0.10 states per eV and atom at the Fermi level.", "The resistivity times λ is 146 × 10⁻¹⁶ Ω m² along a, 289 along c and 1400 along b, with a harmonic mean of 272. A product of over 999 isn't given as a value, since it is only rough, and the k-mesh's noise can make it far too low.", "In this method it has few carriers, whose number rests on a slight overlap of the bands, so these figures are only rough.", "The remaining notes are on the crystal's structure and ground state.", "DFT often gives a metal weak moments that the real one lacks, so this one's may not be real.", "The ground state's bands, in r²SCAN+rVV10, touch or overlap only slightly, and that functional can close a real gap."]}, "run_times": {"this_property": ["r²SCAN+rVV10 single point with band energies, 14 runs (16 atoms, 300 k-points, spin-polarised): from 48 s (bands at 68 k-points) to 3.0 min (bands at 320 k-points) on 16 vCPUs, summing to 25 min.", "BoltzTraP2, band interpolation and Boltzmann transport, 5 runs (16 atoms, 20 bands): from 3 s (68 irreducible k-points) to 34 s (2,395 irreducible k-points) on 4 vCPUs (Intel Xeon), summing to 51 s.", "Together these used 6.6 vCPU-hours."]}}